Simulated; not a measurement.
{"material": "Cmcm BaPdS₂(110) on F-43m AlSb(110)", "family": "junctions of semiconductors and insulators", "design": {"substrate": "AlSb", "film": "BaPdS2", "fit": 1}, "method": "One abrupt interface between two stoichiometric slabs in vacuum, at 0 K, with the film strained to the substrate. Indices are on the axes of each space group's standard setting. Each crystal was relaxed beforehand in r²SCAN+rVV10 in VASP. The learned potential PET-MAD ranked its faces and endings, and with D3 chose the arrangement, and but for magnetic metals and some other magnets set the film's thinning and inner displacements and each slab's far face, which DFT holds as they are. r²SCAN+rVV10 in our DFT code (PAW, 480 eV, dipole correction) relaxed up to 6 Å on each side of the interface, and the same atoms of each slab alone, for up to three pairs of endings. The values are those of the pair with the highest work of separation less the cost of its two cuts, which is the potential's less what the bare slabs gain in DFT. Band edges are those of the unstrained bulk crystals in HSE06, plus any spin–orbit shift from r²SCAN in VASP, lined up by the atoms' potentials in each slab's middle, and followed to the interface along any field there.", "check_against_measurements": {"summary": "The valence offsets were compared with published measurements on 103 pairs, whatever face was measured, and the conduction offsets on 40, many of them derived from measured gaps. They were 0.91 and 0.93 eV off (root mean square). Half of the valence offsets were within 0.38 eV, but 19 missed by over 1 eV, and the worst by 3.9 eV. Sorted afterwards, those with a face that is said to be made neutral by a partly filled plane, or with a warning of a field, did no better than predicting no change, and those with a gap of over 6 eV were about 1.2 eV off. The work and the dipole are unchecked. About a fifth of the library was added after this comparison: most of its magnets, ordered alloys and semimetals, every crystal of over 24 atoms, and those with Pr, Nd or a noble gas.", "properties": {"valence offset": {"bar": "missed, with a mean error in a change of 0.92 eV, against a bar of 0.35 and 1.76 for predicting no change", "least_change_taken_as_resolved": "0.95 eV"}, "conduction offset": {"bar": "missed, with a mean error in a change of 0.70 eV, against a bar of 0.35 and 1.42 for predicting no change", "least_change_taken_as_resolved": "0.95 eV"}}}, "known_limit": "Our DFT code often warns that a k-mesh, which is shifted off Γ, lacks the crystal's symmetry. For 107 bulk crystals with that warning, the HSE06 gaps were within 0.1 eV of VASP's. Its effect on the slabs is untested.", "warnings": ["Nothing tests how far the two crystals would react in time, or whether this interface could be grown. Other faces, endings or oxygen contents can give very different values."], "caution": "Some of these results are doubtful; see the notes after them.", "substrate": {"formula": "AlSb", "space_group": "F-43m", "lattice_lengths_A": [6.165, 6.165, 6.165], "face": "(110)", "cells_in_the_ending": 1, "outer_planes_before_relaxing": "AlSb, AlSb at 2.2 Å", "on_the_relaxed_bare_face": "each element's outermost atom lies at a depth of 0.0 Å for Sb and 0.8 Å for Al", "hse06_gap_eV": 1.55, "r2scan_rvv10_gap_without_spin_orbit_coupling_eV": 1.45, "spin_orbit_coupling_included": true, "bare_ionisation_energy_eV": 5.07, "bare_electron_affinity_eV": 3.51}, "film": {"formula": "BaPdS2", "space_group": "Cmcm", "lattice_lengths_A": [6.777, 10.667, 5.605], "face": "(110)", "cells_in_the_ending": 1, "outer_planes_before_relaxing": "BaS, S at 1.2 Å, Pd₂ at 2.0 Å, S at 2.8 Å", "on_the_relaxed_bare_face": "each element's outermost atom lies at a depth of 0.0 Å for S, 0.2 Å for Ba and 1.8 Å for Pd", "note": "The lattice lengths are the unstrained crystal's, and the bare levels the strained film's.", "hse06_gap_eV": 1.2, "r2scan_rvv10_gap_without_spin_orbit_coupling_eV": 0.33, "spin_orbit_coupling_included": true, "bare_ionisation_energy_eV": 4.21, "bare_electron_affinity_eV": 3.0}, "fit": "3 cells of BaPdS₂(110) on 4 of AlSb(110), with [1-10] along [001], in 107.5 Å² and 184 atoms; the film is strained by +3.7% and −2.4% in the plane and +0.1% along its normal", "values": {"valence_offset_eV": -1.17, "conduction_offset_eV": -1.52, "work_of_separation_J_per_m2": 0.61, "shortest_distance_across_A": 2.35, "interface_dipole_eV": -2.03, "alignment": "staggered (type II), with the lower conduction edge in BaPdS₂ and the higher valence edge in AlSb"}, "standard_errors": {"valence_offset_eV": 0.2, "conduction_offset_eV": 0.2, "interface_dipole_eV": 0.2}, "definitions": {"valence_offset_eV": "The film's valence edge less the substrate's.", "conduction_offset_eV": "The film's conduction edge less the substrate's.", "work_of_separation_J_per_m2": "The energy to part the interface into two relaxed slabs, with the film still strained.", "shortest_distance_across_A": "The shortest distance between an atom of the substrate and one of the film.", "interface_dipole_eV": "How far joining raises the film's levels against the substrate's, from where a common vacuum level puts them.", "standard_errors": "Rough allowances for tied endings, a field in a slab, charge in r²SCAN's bands or a semimetal's gap on the k-mesh. They aren't statistical, and leave out the method's own error."}, "search": ["the learned potential PET-MAD, with D3's dispersion, relaxed 32 placings, and has a work of separation of 0.60 J/m² for this one", "AlSb ends, before relaxing and in one cell of its face, in AlSb, AlSb at 2.2 Å", "BaPdS₂ ends, before relaxing and in one cell of its face, in BaS, S at 1.2 Å, Pd₂ at 2.0 Å, S at 2.8 Å"], "other_endings": [], "bonding": "shortest distance across 2.35 Å (S–Al, the film's atom first); contacts within 1.17 times their covalent radii and 0.7 Å of both atoms' shortest: S–Al 3.7 per nm² at 2.35–2.40 Å, Ba–Sb 4.7 per nm² at 3.30–3.85 Å", "structure": {"cell_A": [[0.0, 6.165, 0.0], [-17.438, 0.0, 0.0], [0.0, 0.0, 60.48]], "symbols": "Al Sb Al Sb Al Sb Al Sb Al Sb Al Sb Al Sb Al Sb Al Sb Al Sb Al Sb Al Sb Al Sb Al Sb Al Sb Al Sb Al Sb Al Sb Al Sb Al Sb Al Sb Al Sb Al Sb Al Sb Al Sb Al Sb Al Sb Al Sb Al Sb Al Sb Al Sb Al Sb Al Sb Al Sb Al Sb Al Sb Al Sb Al Sb Al Sb Al Sb Al Sb Al Sb Al Sb Al Sb Ba S S Pd Pd S S Ba Ba S S Pd Pd S S Ba Ba S S Pd Pd S S Ba Ba S S Pd Pd S S Ba Ba S S Pd Pd S S Ba Ba S S Pd Pd S S Ba Ba S S Pd Pd S S Ba Ba S S Pd Pd S S Ba Ba S S Pd Pd S S Ba Ba S S Pd Pd S S Ba Ba S S Pd Pd S S Ba Ba S S Pd Pd S S Ba", "substrate_atoms": 88, "positions_from_the_learned_potential_A": [[-13.08, 0.49, 8.43], [-10.9, 1.73, 7.62], [-10.9, 3.06, 9.95], [-13.08, 4.61, 10.09], [-13.08, 0.02, 12.25], [-10.9, 1.57, 12.2], [-10.9, 3.08, 14.41], [-13.08, 4.62, 14.41], [-13.08, 0.0, 16.59], [-10.9, 1.54, 16.59], [-10.9, 3.08, 18.77], [-13.08, 4.62, 18.77], [-13.08, 0.0, 20.95], [-10.9, 1.54, 20.95], [-10.9, 3.08, 23.13], [-13.08, 4.62, 23.13], [-13.13, 6.12, 25.36], [-10.94, 1.49, 25.2], [-10.85, 3.09, 27.29], [-13.07, 4.56, 27.55], [-12.9, 0.22, 29.52], [-10.69, 1.59, 29.37], [-8.73, 0.49, 8.43], [-6.54, 1.73, 7.62], [-6.54, 3.06, 9.95], [-8.72, 4.61, 10.09], [-8.72, 0.02, 12.25], [-6.54, 1.57, 12.2], [-6.54, 3.08, 14.41], [-8.72, 4.62, 14.41], [-8.72, 0.0, 16.59], [-6.54, 1.54, 16.59], [-6.54, 3.08, 18.77], [-8.72, 4.62, 18.77], [-8.72, 0.0, 20.95], [-6.54, 1.54, 20.95], [-6.54, 3.08, 23.13], [-8.72, 4.62, 23.13], [-8.72, 0.03, 25.29], [-6.5, 1.49, 25.2], [-6.6, 3.1, 27.28], [-8.73, 4.65, 27.44], [-8.72, 6.06, 29.74], [-6.75, 1.59, 29.37], [-4.37, 0.49, 8.43], [-2.18, 1.73, 7.62], [-2.18, 3.06, 9.95], [-4.36, 4.61, 10.09], [-4.36, 0.02, 12.25], [-2.18, 1.57, 12.2], [-2.18, 3.08, 14.41], [-4.36, 4.62, 14.41], [-4.36, 0.0, 16.59], [-2.18, 1.54, 16.59], [-2.18, 3.08, 18.77], [-4.36, 4.62, 18.77], [-4.36, 0.0, 20.95], [-2.18, 1.54, 20.95], [-2.18, 3.08, 23.13], [-4.36, 4.62, 23.13], [-4.32, 6.12, 25.36], [-2.16, 1.54, 25.32], [-2.2, 3.01, 27.56], [-4.38, 4.56, 27.54], [-4.54, 0.22, 29.51], [-2.3, 1.62, 29.8], [-0.01, 0.49, 8.43], [-15.26, 1.73, 7.62], [-15.26, 3.06, 9.95], [-17.44, 4.61, 10.09], [-0.0, 0.02, 12.25], [-15.26, 1.57, 12.2], [-15.26, 3.08, 14.41], [-17.44, 4.62, 14.41], [0.0, 0.0, 16.59], [-15.26, 1.54, 16.59], [-15.26, 3.08, 18.77], [0.0, 4.62, 18.77], [-17.44, 0.0, 20.95], [-15.26, 1.54, 20.95], [-15.26, 3.08, 23.13], [-17.44, 4.62, 23.13], [-0.0, 6.11, 25.39], [-15.28, 1.54, 25.32], [-15.25, 3.01, 27.57], [-0.0, 4.57, 27.63], [-0.01, 0.21, 29.68], [-15.15, 1.62, 29.81], [-14.55, 0.65, 52.66], [-14.55, 3.79, 52.86], [-11.64, 5.63, 51.9], [-13.08, 3.92, 51.01], [-10.2, 3.93, 51.01], [-14.55, 2.27, 50.11], [-11.64, 3.98, 49.1], [-11.64, 0.87, 48.99], [-14.55, 3.55, 47.24], [-14.55, 0.46, 47.13], [-11.64, 2.12, 46.09], [-13.09, 0.44, 45.26], [-10.19, 0.45, 45.25], [-14.55, 4.93, 44.42], [-11.64, 0.43, 43.38], [-11.64, 3.51, 43.27], [-14.55, 0.0, 41.52], [-14.55, 3.08, 41.4], [-11.64, 4.74, 40.36], [-13.09, 3.06, 39.53], [-10.19, 3.07, 39.53], [-14.55, 1.39, 38.7], [-11.64, 3.04, 37.65], [-11.64, 6.12, 37.54], [-14.59, 2.68, 35.89], [-14.56, 5.76, 35.81], [-11.58, 1.22, 34.61], [-13.21, 5.77, 33.84], [-10.26, 5.95, 33.2], [-14.7, 4.13, 33.06], [-12.15, 5.98, 31.78], [-12.1, 2.92, 32.09], [-2.92, 0.65, 52.66], [-2.92, 3.79, 52.86], [-0.01, 5.63, 51.9], [-1.46, 3.92, 51.01], [-16.01, 3.93, 51.01], [-2.92, 2.27, 50.11], [-0.02, 3.98, 49.1], [-0.01, 0.87, 48.99], [-2.92, 3.55, 47.24], [-2.92, 0.46, 47.13], [-0.02, 2.12, 46.09], [-1.47, 0.44, 45.26], [-16.0, 0.45, 45.25], [-2.92, 4.93, 44.42], [-0.02, 0.43, 43.38], [-0.02, 3.51, 43.27], [-2.92, 0.0, 41.52], [-2.92, 3.08, 41.4], [-0.02, 4.74, 40.36], [-1.47, 3.06, 39.53], [-16.0, 3.07, 39.53], [-2.92, 1.39, 38.7], [-0.02, 3.04, 37.65], [-0.02, 6.12, 37.54], [-2.88, 2.69, 35.89], [-2.9, 5.76, 35.81], [-0.02, 1.38, 34.78], [-1.45, 5.84, 33.91], [-16.02, 5.84, 33.91], [-2.8, 4.14, 33.05], [-0.02, 5.98, 32.04], [-0.02, 2.93, 32.15], [-8.74, 0.65, 52.66], [-8.74, 3.79, 52.86], [-5.83, 5.63, 51.9], [-7.27, 3.92, 51.01], [-4.38, 3.93, 51.01], [-8.73, 2.27, 50.11], [-5.83, 3.98, 49.1], [-5.82, 0.87, 48.99], [-8.74, 3.55, 47.24], [-8.74, 0.46, 47.13], [-5.83, 2.12, 46.09], [-7.28, 0.44, 45.26], [-4.37, 0.45, 45.25], [-8.73, 4.93, 44.42], [-5.83, 0.43, 43.38], [-5.83, 3.51, 43.27], [-8.74, 0.0, 41.52], [-8.74, 3.08, 41.4], [-5.83, 4.74, 40.36], [-7.28, 3.06, 39.53], [-4.37, 3.07, 39.53], [-8.73, 1.39, 38.7], [-5.83, 3.04, 37.65], [-5.83, 6.12, 37.54], [-8.74, 2.5, 35.76], [-8.72, 5.57, 34.96], [-5.89, 1.25, 34.62], [-7.2, 5.99, 33.2], [-4.26, 5.79, 33.85], [-8.72, 4.83, 31.75], [-5.3, 6.07, 31.79], [-5.45, 3.0, 32.11]], "relaxed_positions_A": [[-13.08, 0.49, 8.43], [-10.9, 1.73, 7.62], [-10.9, 3.06, 9.95], [-13.08, 4.61, 10.09], [-13.08, 0.02, 12.25], [-10.9, 1.57, 12.2], [-10.9, 3.08, 14.41], [-13.08, 4.62, 14.41], [-13.08, 0.0, 16.59], [-10.9, 1.54, 16.59], [-10.9, 3.08, 18.77], [-13.08, 4.62, 18.77], [-13.08, 0.0, 20.95], [-10.9, 1.54, 20.95], [-10.9, 3.08, 23.13], [-13.08, 4.62, 23.13], [-13.12, 6.13, 25.34], [-10.93, 1.49, 25.21], [-10.85, 3.07, 27.31], [-13.05, 4.57, 27.54], [-12.88, 0.19, 29.53], [-10.66, 1.62, 29.46], [-8.73, 0.49, 8.43], [-6.54, 1.73, 7.62], [-6.54, 3.06, 9.95], [-8.72, 4.61, 10.09], [-8.72, 0.02, 12.25], [-6.54, 1.57, 12.2], [-6.54, 3.08, 14.41], [-8.72, 4.62, 14.41], [-8.72, 0.0, 16.59], [-6.54, 1.54, 16.59], [-6.54, 3.08, 18.77], [-8.72, 4.62, 18.77], [-8.72, 0.0, 20.95], [-6.54, 1.54, 20.95], [-6.54, 3.08, 23.13], [-8.72, 4.62, 23.13], [-8.72, 0.03, 25.28], [-6.51, 1.49, 25.21], [-6.59, 3.08, 27.3], [-8.72, 4.63, 27.43], [-8.72, 6.02, 29.71], [-6.78, 1.61, 29.43], [-4.37, 0.49, 8.43], [-2.18, 1.73, 7.62], [-2.18, 3.06, 9.95], [-4.36, 4.61, 10.09], [-4.36, 0.02, 12.25], [-2.18, 1.57, 12.2], [-2.18, 3.08, 14.41], [-4.36, 4.62, 14.41], [-4.36, 0.0, 16.59], [-2.18, 1.54, 16.59], [-2.18, 3.08, 18.77], [-4.36, 4.62, 18.77], [-4.36, 0.0, 20.95], [-2.18, 1.54, 20.95], [-2.18, 3.08, 23.13], [-4.36, 4.62, 23.13], [-4.32, 6.14, 25.34], [-2.16, 1.54, 25.33], [-2.2, 3.02, 27.55], [-4.38, 4.57, 27.54], [-4.55, 0.21, 29.51], [-2.31, 1.62, 29.81], [-0.01, 0.49, 8.43], [-15.26, 1.73, 7.62], [-15.26, 3.06, 9.95], [-17.44, 4.61, 10.09], [-0.0, 0.02, 12.25], [-15.26, 1.57, 12.2], [-15.26, 3.08, 14.41], [-17.44, 4.62, 14.41], [0.0, 0.0, 16.59], [-15.26, 1.54, 16.59], [-15.26, 3.08, 18.77], [0.0, 4.62, 18.77], [-17.44, 0.0, 20.95], [-15.26, 1.54, 20.95], [-15.26, 3.08, 23.13], [-17.44, 4.62, 23.13], [0.0, 6.12, 25.38], [-15.28, 1.54, 25.33], [-15.24, 3.02, 27.57], [0.0, 4.58, 27.64], [-0.01, 0.2, 29.68], [-15.13, 1.61, 29.81], [-14.57, 0.74, 52.66], [-14.57, 3.88, 52.85], [-11.66, 5.72, 51.89], [-13.1, 4.02, 51.01], [-10.21, 4.02, 51.0], [-14.56, 2.36, 50.1], [-11.66, 4.07, 49.1], [-11.66, 0.96, 48.99], [-14.57, 3.64, 47.24], [-14.57, 0.56, 47.12], [-11.66, 2.21, 46.08], [-13.11, 0.53, 45.25], [-10.21, 0.54, 45.24], [-14.57, 5.03, 44.42], [-11.66, 0.52, 43.37], [-11.66, 3.6, 43.26], [-14.57, 0.1, 41.51], [-14.57, 3.18, 41.4], [-11.66, 4.83, 40.36], [-13.11, 3.15, 39.53], [-10.21, 3.16, 39.52], [-14.57, 1.48, 38.69], [-11.66, 3.14, 37.65], [-11.66, 6.22, 37.54], [-14.63, 2.75, 35.85], [-14.56, 5.82, 35.81], [-11.56, 1.22, 34.59], [-13.2, 5.77, 33.85], [-10.25, 5.96, 33.17], [-14.74, 4.2, 33.05], [-12.16, 5.9, 31.78], [-12.26, 2.83, 32.07], [-2.94, 0.74, 52.66], [-2.94, 3.88, 52.85], [-0.03, 5.72, 51.89], [-1.48, 4.02, 51.01], [-16.03, 4.02, 51.0], [-2.94, 2.36, 50.1], [-0.04, 4.07, 49.1], [-0.03, 0.96, 48.99], [-2.94, 3.64, 47.24], [-2.94, 0.56, 47.12], [-0.04, 2.21, 46.08], [-1.48, 0.53, 45.25], [-16.02, 0.54, 45.24], [-2.94, 5.03, 44.42], [-0.04, 0.52, 43.37], [-0.03, 3.6, 43.26], [-2.94, 0.1, 41.51], [-2.94, 3.18, 41.4], [-0.04, 4.83, 40.36], [-1.48, 3.15, 39.53], [-16.02, 3.16, 39.52], [-2.94, 1.48, 38.69], [-0.04, 3.14, 37.65], [-0.03, 6.22, 37.54], [-2.88, 2.73, 35.83], [-2.89, 5.8, 35.82], [-0.02, 1.47, 34.76], [-1.45, 5.91, 33.92], [-16.03, 5.92, 33.92], [-2.76, 4.2, 33.04], [-0.02, 6.03, 32.05], [-0.02, 2.97, 32.09], [-8.76, 0.74, 52.66], [-8.75, 3.88, 52.85], [-5.85, 5.72, 51.89], [-7.29, 4.02, 51.01], [-4.4, 4.02, 51.0], [-8.75, 2.36, 50.1], [-5.85, 4.07, 49.1], [-5.84, 0.96, 48.99], [-8.75, 3.64, 47.24], [-8.75, 0.56, 47.12], [-5.85, 2.21, 46.08], [-7.3, 0.53, 45.25], [-4.39, 0.54, 45.24], [-8.75, 5.03, 44.42], [-5.85, 0.52, 43.37], [-5.85, 3.6, 43.26], [-8.75, 0.1, 41.51], [-8.75, 3.18, 41.4], [-5.85, 4.83, 40.36], [-7.3, 3.15, 39.53], [-4.39, 3.16, 39.52], [-8.75, 1.48, 38.69], [-5.85, 3.14, 37.65], [-5.85, 6.22, 37.54], [-8.75, 2.53, 35.65], [-8.71, 5.62, 34.92], [-5.9, 1.28, 34.61], [-7.18, 6.0, 33.18], [-4.26, 5.81, 33.87], [-8.7, 4.85, 31.75], [-5.26, 6.04, 31.79], [-5.34, 2.96, 32.08]], "largest_force_eV_per_A": 0.029}, "notes_on_the_results": {"warnings": ["In r²SCAN's narrower gaps the two crystals' bands overlap, so charge that passes between them may make the offsets too small.", "The joined cell has rearranged, moving an atom of S in BaPdS₂ by 1.4 Å, and another search could end elsewhere."]}, "run_times": ["structure search with the learned potential PET-MAD and D3 (184 atoms): 300 s on 16 vCPUs (AMD EPYC).", "r²SCAN+rVV10 potentials and edges of a bulk crystal in our DFT code, 2 runs (2 to 8 atoms): 8 to 9 s each on 16 vCPUs (AMD EPYC, Intel Xeon).", "HSE06 band edges of a bulk crystal in our DFT code, 2 runs (2 to 8 atoms): 12 to 15 s each on 16 vCPUs (AMD EPYC).", "r²SCAN+rVV10 relaxation of a slab in our DFT code, 3 runs (88 to 184 atoms): 69 to 1,370 s each on 16 vCPUs (Intel Xeon).", "r²SCAN+rVV10 single point of a slab in our DFT code, 3 runs (88 to 184 atoms): 89 to 893 s each on 16 vCPUs (Intel Xeon)."]}